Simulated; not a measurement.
{"formula": "MgPd4Ga3", "space_group": "R3", "property": "Bader charges", "method": {"name": "r²SCAN, with Bader's analysis of the density", "program": "our DFT code", "known_error": "In our tests on over 100 crystals, our DFT code's and VASP's mean charges of an element differed by 0.01 e in the median, and by about 0.3 e at most, in perchlorates, where our DFT code's match a calculation with all the electrons."}, "notes": ["Sites are numbered by element in the order of the structure's list, and are given only where an element's atoms differ by 0.05 e or more.", "A Bader charge is not an oxidation state: in a salt it's usually smaller, and in an alloy it also counts how the atoms share the space.", "Our own script averages the atoms' charges, and gives any maximum of the density on a bond between two like atoms of a non-metal or metalloid to those atoms.", "Electrons between the atoms, as in an electride, count as an atom's unless the density has a maximum there."], "caution": "The crystal's structure or ground state is in some doubt; see the notes after the results.", "structure": {"cell": {"a": 6.909, "c": 8.71}, "sites": [["Mg", "3a", 0, 0, 0], ["Pd", "3a", 0, 0, 0.3054], ["Pd", "9b", 0.0225, 0.7608, 0.7677], ["Ga", "9b", 0.0985, 0.39, 0.2079]], "relaxed_in": "r²SCAN", "starting_structure": "a guess, made by putting other elements into another crystal's structure, and relaxing or resizing it with learned potentials"}, "values": {"mean_charges_e": {"Mg": 1.61, "Pd": -0.74, "Ga": 0.45}, "charges_of_unlike_sites_e": {"Pd1": -0.63, "Pd2": -0.77}, "mean_basin_volumes_Å3": {"Mg": 5.3, "Pd": 18.7, "Ga": 13.3}}, "ground_state": {"method": "r²SCAN", "program": "our DFT code", "energy_above_hull_meV_per_atom": 13, "magnetic_order": "none"}, "notes_on_the_results": {"notes": ["The remaining notes are on the crystal's structure and ground state.", "Learned potentials relaxed some other structures of this formula and put them higher, and DFT didn't calculate them, so one may still be lower."]}, "run_times": {"this_property": ["Our DFT code, r²SCAN single point with Bader charges (8 atoms, 686 k-points): 55 s on 4 vCPUs (AMD EPYC)."]}}